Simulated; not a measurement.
{"series": "Ideal strengths of C49 ZrSi2", "what_changes": "the load", "about": "These values are gathered from the members' own records, and the series may have further members that aren't given here. A pair of members is compared in the methods that have both. The methods disagree on it if two put it in opposite orders, each by more than any stated margin, and it's otherwise too close to tell if one is within that margin. Signs are counted likewise. A percentage is null where the mean size is within the margin. Agreement between methods doesn't show that they're right.", "quantities": [{"quantity": "the peak stress, in GPa", "methods_and_checks": [{"for": ["tension along [0 0 1]", "tension along [0 1 0]", "tension along [1 0 0]"], "about": "The ideal strength is the first peak of the true stress against the engineering strain, along a path that keeps the cell's periodicity and the symmetry that the load leaves. It is an upper bound for a crystal with no defects, and real ones usually fail far below it. Each functional followed its own path in VASP 6.6.1 (a patched build). On the cases calculated so far, the main method missed its check against published measurements, most of them taken from abstracts or at second hand: the limit in tension should be at least the strength of the best whiskers, nanowires and sheets, and was 2.4 times that at the median of 31 axes. But it was over 10% below in 5, mostly fcc metals along [1 1 0], whose measurements are themselves doubtful. Over all, the order was right in 84% of the pairs whose measurements differ by over 30%."}, {"for": ["shear on (0 1 0) along [0 0 1]", "shear on (0 1 0) along [1 0 0]", "shear on (1 0 0) along [0 0 1]"], "about": "The ideal strength is the first peak of the true stress against the engineering strain, along a path that keeps the cell's periodicity and the symmetry that the load leaves. It is an upper bound for a crystal with no defects, and real ones usually fail far below it. Each functional followed its own path in VASP 6.6.1 (a patched build). On the cases calculated so far, the main method missed its check against published measurements, most of them taken from abstracts or at second hand: a crystal's lowest limit in shear differed from the stress at an indenter's first pop-in by 38% (1.9 GPa) at the median of 22 crystals, and was the higher in 12, and the order was right in 83% of the pairs whose measurements differ by over 30%."}], "members": [{"member": "tension along [0 0 1]", "note": "In r²SCAN the path becomes unstable at about 8.9% strain and 17.0 GPa, which is 60% of its highest stress, by a soft phonon at Γ. Beyond that the crystal would leave this path. It may fail there, or turn into a less symmetric form that carries more, which wasn't followed.", "r2SCAN": 28.4, "PBEsol": 25.9, "RPBE": 24.5}, {"member": "tension along [0 1 0]", "r2SCAN": 19.0, "PBEsol": 20.4, "RPBE": 17.7}, {"member": "tension along [1 0 0]", "note": "In r²SCAN the path becomes unstable at about 9.5% strain and 15.8 GPa, which is 63% of its highest stress, by a soft phonon at Γ. Beyond that the crystal would leave this path. It may fail there, or turn into a less symmetric form that carries more, which wasn't followed.", "r2SCAN": 25.0, "PBEsol": 23.1, "RPBE": 22.0}, {"member": "shear on (0 1 0) along [0 0 1]", "r2SCAN": 15.2, "PBEsol": 15.4, "RPBE": 13.6}, {"member": "shear on (0 1 0) along [1 0 0]", "r2SCAN": 15.5, "PBEsol": 15.8, "RPBE": 13.7}, {"member": "shear on (1 0 0) along [0 0 1]", "note": "In r²SCAN the path becomes unstable at about 12.1% strain and 13.2 GPa, which is 73% of its highest stress, by a soft phonon at Γ. Beyond that the crystal would leave this path. It may fail there, or turn into a less symmetric form that carries more, which wasn't followed.", "r2SCAN": 18.2, "PBEsol": 19.5, "RPBE": 16.7}], "agreement": {"margin": 0.2, "all methods": {"on_each_member's_sign": {"agree": 6, "disagree": 0}, "on_each_pair's_order": {"agree": 14, "disagree": 0, "too_close_to_tell": 1}}, "PBEsol against r2SCAN": {"on_each_member's_sign": {"agree": 6, "disagree": 0}, "on_each_pair's_order": {"agree": 15, "disagree": 0}, "mean_difference": -0.2, "mean_absolute_difference_as_percent_of_the_mean_size": 6.3, "mean_absolute_difference_in_changes_between_members_as_percent_of_their_mean_size": 30.6}, "RPBE against r2SCAN": {"on_each_member's_sign": {"agree": 6, "disagree": 0}, "on_each_pair's_order": {"agree": 14, "disagree": 0, "too_close_to_tell": 1}, "mean_difference": -2.18, "mean_absolute_difference_as_percent_of_the_mean_size": 10.8, "mean_absolute_difference_in_changes_between_members_as_percent_of_their_mean_size": 18.6}}}, {"quantity": "the strain at the peak, in per cent", "methods_and_checks": [{"for": ["tension along [0 0 1]", "tension along [0 1 0]", "tension along [1 0 0]"], "about": "The ideal strength is the first peak of the true stress against the engineering strain, along a path that keeps the cell's periodicity and the symmetry that the load leaves. It is an upper bound for a crystal with no defects, and real ones usually fail far below it. Each functional followed its own path in VASP 6.6.1 (a patched build). On the cases calculated so far, the main method missed its check against published measurements, most of them taken from abstracts or at second hand: the limit in tension should be at least the strength of the best whiskers, nanowires and sheets, and was 2.4 times that at the median of 31 axes. But it was over 10% below in 5, mostly fcc metals along [1 1 0], whose measurements are themselves doubtful. Over all, the order was right in 84% of the pairs whose measurements differ by over 30%."}, {"for": ["shear on (0 1 0) along [0 0 1]", "shear on (0 1 0) along [1 0 0]", "shear on (1 0 0) along [0 0 1]"], "about": "The ideal strength is the first peak of the true stress against the engineering strain, along a path that keeps the cell's periodicity and the symmetry that the load leaves. It is an upper bound for a crystal with no defects, and real ones usually fail far below it. Each functional followed its own path in VASP 6.6.1 (a patched build). On the cases calculated so far, the main method missed its check against published measurements, most of them taken from abstracts or at second hand: a crystal's lowest limit in shear differed from the stress at an indenter's first pop-in by 38% (1.9 GPa) at the median of 22 crystals, and was the higher in 12, and the order was right in 83% of the pairs whose measurements differ by over 30%."}], "members": [{"member": "tension along [0 0 1]", "note": "In r²SCAN the path becomes unstable at about 8.9% strain and 17.0 GPa, which is 60% of its highest stress, by a soft phonon at Γ. Beyond that the crystal would leave this path. It may fail there, or turn into a less symmetric form that carries more, which wasn't followed.", "r2SCAN": 25.0, "PBEsol": 20.0, "RPBE": 23.1}, {"member": "tension along [0 1 0]", "r2SCAN": 20.0, "PBEsol": 21.2, "RPBE": 20.0}, {"member": "tension along [1 0 0]", "note": "In r²SCAN the path becomes unstable at about 9.5% strain and 15.8 GPa, which is 63% of its highest stress, by a soft phonon at Γ. Beyond that the crystal would leave this path. It may fail there, or turn into a less symmetric form that carries more, which wasn't followed.", "r2SCAN": 22.5, "PBEsol": 20.0, "RPBE": 22.5}, {"member": "shear on (0 1 0) along [0 0 1]", "r2SCAN": 17.5, "PBEsol": 17.5, "RPBE": 17.5}, {"member": "shear on (0 1 0) along [1 0 0]", "r2SCAN": 19.2, "PBEsol": 18.5, "RPBE": 17.5}, {"member": "shear on (1 0 0) along [0 0 1]", "note": "In r²SCAN the path becomes unstable at about 12.1% strain and 13.2 GPa, which is 73% of its highest stress, by a soft phonon at Γ. Beyond that the crystal would leave this path. It may fail there, or turn into a less symmetric form that carries more, which wasn't followed.", "r2SCAN": 24.5, "PBEsol": 24.5, "RPBE": 24.5}], "agreement": {"margin": 2.0, "all methods": {"on_each_member's_sign": {"agree": 6, "disagree": 0}, "on_each_pair's_order": {"agree": 6, "disagree": 0, "too_close_to_tell": 9}}, "PBEsol against r2SCAN": {"on_each_member's_sign": {"agree": 6, "disagree": 0}, "on_each_pair's_order": {"agree": 6, "disagree": 0, "too_close_to_tell": 9}, "mean_difference": -1.17, "mean_absolute_difference_as_percent_of_the_mean_size": 7.3, "mean_absolute_difference_in_changes_between_members_as_percent_of_their_mean_size": 70.1}, "RPBE against r2SCAN": {"on_each_member's_sign": {"agree": 6, "disagree": 0}, "on_each_pair's_order": {"agree": 10, "disagree": 0, "too_close_to_tell": 5}, "mean_difference": -0.6, "mean_absolute_difference_as_percent_of_the_mean_size": 2.8, "mean_absolute_difference_in_changes_between_members_as_percent_of_their_mean_size": 26.1}}}]}